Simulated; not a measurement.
{"formula": "Fr2TlBr4", "space_group": "I4/mmm", "property": "orbital make-up of the electronic states", "method": {"name": "r²SCAN+rVV10, with Löwdin's projections of the states", "program": "our DFT code", "known_error": "In our tests on 61 crystals, our DFT code and VASP agreed within 0.05 eV on a centre and 1 point on a share nine times in ten, but another choice of orbitals often changes a share by 10 to 60% of itself, and typically moves a centre by 0.1 eV, or by 0.3 for an early metal's d and 0.7 for a metal's p."}, "notes": ["Our DFT code projects the states on free atoms' orbitals, made orthogonal by Löwdin's method, and our own script averages over energy, so counts and shares are approximate.", "A shell's centre is the mean energy of the middle 80% of its filled states, over all its element's atoms, and its marks are the means around their 10% and 90% points. Its count includes its share of the bonds, so a formally empty shell has one too.", "Energies are from the Fermi level, and states are counted down to −17 eV. A shell may have gaps between its marks, so its centre is a mean and needn't be a level. Weight in a distant band can pull a mark far out, and the centre too.", "Densities of states are of both spins, and are converged to about 5%, except beside narrow peaks and in dips. Those at the Fermi level are averaged over about 0.1 eV, so beside a steep edge they take in its tail.", "The empty d shell of Fr isn't projected on, though those of Ca, Sr and Ba are. So the other atoms' figures take in part of that weight, and can read up to about a fifth higher than they would beside one of those three.", "The rest of the states lies in shells that aren't named, such as most elements' outer s, or in no orbital, as between the atoms. Most metals' empty p shells aren't projected on, so their neighbours' counts and shares take in part of that weight.", "These states are calculated without spin–orbit coupling, which would split Br 4p and Tl 6p.", "The remaining notes are on the crystal's structure and ground state.", "Nearly all the compounds of Fr from which the hull is built are copies of like elements' compounds, so a missing competing phase is likelier than usual."], "values": {"filled_shells": {"Tl 6s": {"electrons_per_atom": 1.5, "centre_eV": -5.33, "lower_mark_eV": -8.8, "upper_mark_eV": -0.5}, "Tl 6p": {"electrons_per_atom": 1.3, "centre_eV": null, "lower_mark_eV": null, "upper_mark_eV": -2.5}, "Br 4p": {"electrons_per_atom": 5.5, "centre_eV": -2.41, "lower_mark_eV": -4.3, "upper_mark_eV": -1.8}}, "states_at_the_fermi_level_per_eV_per_atom": 0.13, "mean_states_per_eV_per_atom_in_ranges_from_the_fermi_level": {"−1.5 to 0 eV": 0.095, "−0.3 to 0 eV": 0.12, "0 to 0.3 eV": 0.16, "0 to 1.5 eV": 0.095}, "shares_at_the_fermi_level_percent": {"Br 4p": 52, "Tl 6s": 37, "Tl 6p": 5, "the rest": 5}, "states_at_the_fermi_level_per_eV_per_atom_of_its_element": {"Tl 6s": 0.33, "Tl 6p": 0.048, "Br 4p": 0.12}}, "structure": {"cell": {"a": 5.656, "c": 18.461}, "sites": [["Fr", "4e", 0, 0, 0.358], ["Tl", "2a", 0, 0, 0], ["Br", "4c", 0, 0.5, 0], ["Br", "4e", 0, 0, 0.1621]], "relaxed_in": "r²SCAN+rVV10", "starting_structure": "a guess, made by putting other elements into another crystal's structure, with its cell estimated from like compounds, by learned potentials and a fit to DFT's volumes"}, "ground_state": {"method": "r²SCAN+rVV10", "program": "our DFT code", "energy_above_hull_meV_per_atom": 31, "magnetic_order": "none"}, "notes_on_the_results": {"notes": ["Part of Tl 6p lies far down, among the s bands, which pull its lower mark down to −15.4 eV, and can pull its centre too, which comes out at −6.65 eV, so neither is given as a value.", "Within 1.5 eV of the Fermi level the density of states, per eV and atom and averaged over about 0.1 eV, is highest (0.21) at +0.30 eV. It stays above half of that from −1.03 to +0.58 eV. Unaveraged, it is under 0.002, as in a gap or a very light band, from about −1.65 to −1.15 eV."]}, "run_times": {"this_property": ["Our DFT code, r²SCAN+rVV10 single point with density of states (7 atoms, 7×7×7 k-mesh, 12×12×12 k-mesh for the density of states): 29 s on 16 vCPUs (Intel Xeon)."]}}